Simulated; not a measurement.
{"property": "local vibrational modes of a defect", "host": "rhombohedral LaAlO₃", "formula": "LaAlO3", "defect": "N on a site of O paired with N on a site of O", "symbol": "N_O–N_O", "charge": "+2", "space_group_of_the_host": "R-3c", "series": ["Local modes of N on a site of O paired with another defect, in rhombohedral LaAlO₃", "Local modes of N_O–N_O in rhombohedral LaAlO₃, by charge", "Local modes of N_O–N_O(+2) across hosts"], "method": "Every value is calculated by DFT, and not measured, in the plane-wave PAW program VASP 6.6.1, and is in the meta-GGA r²SCAN unless it's under another method's name. The cell has 80 sites, on the lattice of r²SCAN in our DFT code, with one mean-value k-point, a cutoff of 500 eV and the PAW files Al, La_GW, N_GW_new and O_GW_new. Its charge has a uniform background, and its forces no correction for that. Each run began with a rough one in PBEsol, from neutral atoms, whose mismatch in charge can set off a BRMIX warning there. The form and spin that it starts from were the lowest at this charge in HSE06, in a search of many sites, shapes and spins in our DFT code, on an earlier build, in which this charge is stable for some Fermi levels. That leaves out states whose carrier spreads into the host's bands. Such a search misses a lower form in about 4% of cases. r²SCAN relaxed that start, and moved each light atom (N#2 and N#1) by ±0.02 Å along three axes. The other force constants began as the perfect supercell's in r²SCAN, with guessed springs for new bonds. Those that a local mode needs were then calculated, by further moves along it, until at least 95% of it lay along calculated moves. That analysis is by our own code. To compare methods, the screened hybrid HSE06 and the GGAs PBEsol and RPBE were each set to relax the defect in that cell, and to move it there along the highest of those modes, up to three (only the highest of a degenerate set), allowing for a small change in their shape. All keep that one lattice. Each method's own would change its values. There is no dispersion term, spin–orbit coupling, temperature or zero-point expansion of the lattice.", "lab_check": "For modes of heavier atoms, r²SCAN passed a check against 45 measured lines in semiconductors, with none in an oxide. It found no mode for one. Its harmonic values of the rest were 2.0% off on average and 9% at worst, and its changes between defects in one host were 8% off, with the right sign in 269 of the 270 that were over 3%. HSE06 was about 2% off, and PBEsol and RPBE 3 to 4% too low. Over both H and heavier atoms, 45 isotope shifts were 4.6% off. Most of the measured lines were read in abstracts, reviews and tables, and no mode in a gap of the host's bands was among them.", "known_error": "In 95 defects in oxides, nitrides and other crystals with wide gaps, a cell of about twice this size changed local modes by 0.5% on average and 2.6% at most, but for one that relaxed otherwise. A 2×2×2 k-mesh changed those of about 120 defects by 0.2% on average and 3% at most. Harder PAW files at 950 eV changed 115 defects' modes by 0.5% on average and 7% at most. Moving every atom changed three defects' by at most 0.2%. A mode near a band's edge can count as local in one cell and not in another, and one can be missed if it's weakly localised, above all in a gap, or if it lies mostly on a displaced neighbour. Under 1,000 cm⁻¹ HSE06's values, which come from its forces, are now and then rough. ", "definitions": "A local mode here lies outside the perfect crystal's phonon bands (over 1% above their top, or in a gap and 2.5% clear of them), and has at least 30% of its kinetic energy on the light atoms and their neighbours. The defect's other atoms may have modes of their own, which are given apart, and only where they were calculated and lie over 2% above the bands. The point group is that of the atoms within about 3 Å of the defect, to 0.05 Å. Modes that it makes degenerate are given as one, at their mean, since the cell's shape and its k-points can split them, and can lower the point group too. Wavenumbers are harmonic unless they're called anharmonic, and are for each element's commonest isotope. Whether a mode shows in infrared absorption or Raman scattering isn't calculated. A light atom's force constants and own wavenumbers are with every other atom held, along its three principal axes, and aren't lines of a spectrum. Its quartiles are those of the wavenumbers among which its kinetic energy along that axis is shared once all atoms move. Inside the host's bands these are rough, since they rest mostly on the perfect crystal's force constants, and are no sharp lines. A small v is a vacancy.", "structure_in_r²SCAN": {"shape": "One N lies 0.33 Å from a 6-fold site of O, with 1 N at 1.28 Å, 2 Al at 2.08 to 2.11 Å, 2 O at 2.61 to 2.69 Å and 4 La at 2.75 to 2.87 Å. One N lies between the sites, with 1 N at 1.28 Å, 1 Al at 1.90 Å and 2 La at 2.43 to 2.45 Å. A 6-fold site of O is empty, 2.41 Å from the N and 1.15 Å from the N. Those two atoms are 1.28 Å apart.", "point_group": "C1", "atoms_Å": {"N#1": "0.000 0.000 0.000", "N#2": "-0.185 -0.696 1.060", "Al#3": "1.717 -0.665 0.961", "Al#4": "-1.413 0.925 -1.263", "La#5": "-1.460 1.077 2.123", "La#6": "-1.450 -2.325 -0.264", "La#7": "1.415 -0.677 -2.376", "La#8": "1.411 2.495 -0.134"}, "largest_force_left_eV/Å": 0.009}, "electrons_in_r²SCAN": {"net_spin_μB": 2, "moments_in_the_atoms'_spheres_μB": {"N#1": 0.57, "N#2": 0.59}, "least_gap_within_one_spin_at_the_k_point_eV": 2.33, "energies_of_other_net_spins_above_it_unrelaxed_eV": {"0 μB, with every electron paired (opposed spins weren't tried, and may lie lower)": 0.5, "4 μB": 4.77}}, "top_of_the_host's_phonon_bands_in_r²SCAN": "767 cm⁻¹, from the force constants of a perfect cell of 160 sites. Those lack the long-range field of the longest longitudinal optical waves, which may lie higher, or in a gap. Without that field a gap among the optical bands can also close, and a mode in it then isn't listed.", "local_modes": [{"r²SCAN_wavenumber_cm⁻¹": 1415, "degeneracy": 1, "lies": "85% above the host's phonon bands", "motion": "It mainly stretches N#2–N#1.", "shares_of_its_kinetic_energy": {"N#1": 0.52, "N#2": 0.48}, "moves_for_a_longest_of_1": {"N#1": "0.11 0.54 -0.83", "N#2": "-0.18 -0.52 0.79"}, "changes_of_bonds_with_those_moves": {"N#1–N#2": 1.96, "N#2–Al#3": 0.26, "N#1–Al#3": 0.5, "N#1–Al#4": -0.66, "N#1–La#6": 0.44, "N#1–La#5": 0.48, "N#1–La#7": -0.62, "N#1–La#8": -0.57}, "direction_of_N#1's_move": "34° from the c axis", "isotopes_in_r²SCAN": [{"change": "¹⁵N in place of ¹⁴N at N#2 and N#1", "wavenumber_cm⁻¹": 1368, "shift_cm⁻¹": -47.8}], "by_method_cm⁻¹": {"r²SCAN": 1415, "HSE06": 1510, "PBEsol": 1392, "RPBE": 1354}, "methods'_range_as_%_of_their_mean": 11.0}], "light_atoms_in_r²SCAN": [{"atom": "N#2", "neighbours_Å": {"N#1": 1.282, "Al#3": 1.905, "La#5": 2.429, "La#6": 2.45}, "principal_axes": [{"axis": "-0.21 -0.53 0.82", "force_constant_eV/Å²": 50.5, "own_wavenumber_cm⁻¹": 990, "quartiles_cm⁻¹": [140, 460, 1420]}, {"axis": "-0.97 0.21 -0.12", "force_constant_eV/Å²": 15.9, "own_wavenumber_cm⁻¹": 556, "quartiles_cm⁻¹": [410, 600, 670]}, {"axis": "0.11 0.82 0.56", "force_constant_eV/Å²": 12.4, "own_wavenumber_cm⁻¹": 490, "quartiles_cm⁻¹": [470, 490, 530]}]}, {"atom": "N#1", "neighbours_Å": {"N#2": 1.282, "Al#3": 2.077, "Al#4": 2.109, "La#6": 2.753, "La#5": 2.793, "La#7": 2.847, "La#8": 2.87}, "principal_axes": [{"axis": "-0.10 -0.55 0.83", "force_constant_eV/Å²": 54.6, "own_wavenumber_cm⁻¹": 1029, "quartiles_cm⁻¹": [140, 1420, 1420]}, {"axis": "-1.00 0.06 -0.08", "force_constant_eV/Å²": 10.2, "own_wavenumber_cm⁻¹": 444, "quartiles_cm⁻¹": [390, 440, 500]}, {"axis": "0.00 0.84 0.55", "force_constant_eV/Å²": 6.21, "own_wavenumber_cm⁻¹": 347, "quartiles_cm⁻¹": [270, 350, 380]}]}], "bonds_by_method_Å": {"N#1–N#2": {"r²SCAN": 1.282, "HSE06": 1.27, "PBEsol": 1.285, "RPBE": 1.296}}, "host_crystal": {"primitive_cell_Å": ["-2.6844 1.5498 4.3704", "-2.6844 -1.5498 -4.3704", "0.0000 -3.0997 4.3704"], "supercell_matrices": {"80 sites": [[0, 0, 2], [2, 0, 0], [0, 2, 0]]}}, "run_times": ["r²SCAN relaxation, force constants and local modes, in VASP, in the small cell (80 atoms): 7,776 s on 16 vCPUs (AMD EPYC).", "HSE06 relaxation and displacements, in VASP, in the small cell (80 atoms): 9,448 s on 32 vCPUs (AMD EPYC).", "PBEsol relaxation and displacements, in VASP, in the small cell (80 atoms): 3,229 s on 16 vCPUs (Intel Xeon).", "RPBE relaxation and displacements, in VASP, in the small cell (80 atoms): 1,662 s on 16 vCPUs (AMD EPYC).", "r²SCAN single point at another spin, in VASP, in the small cell, 2 runs (80 atoms): 220 to 591 s each on 16 vCPUs (AMD EPYC, Intel Xeon)."]}